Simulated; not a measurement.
{"series": "Diffusion of the O interstitial, at charge -2, along grain boundaries of HfO2 (monoclinic)", "what_changes": "the boundary", "about": "These values are gathered from the members' own records, and the series may have further members that aren't given here. A pair of members is compared in the methods that have both. The methods disagree on it if two put it in opposite orders, each by more than any stated margin, and it's otherwise too close to tell if one is within that margin. Signs are counted likewise. A percentage is null where the mean size is within the margin. Agreement between methods doesn't show that they're right.", "quantities": [{"quantity": "migration barrier in the easiest direction, in eV", "methods_and_checks": ["r²SCAN forms and saddles in the DFT code, from a learned potential's search, with the other methods as single points on those structures, scaled to their own lattices. They're at 0 K, with one defect in a small periodic cell. Each migration barrier counts from the lowest state in its own cell, so a boundary that binds the mover can have a higher one than the crystal and still carry more. A migration barrier leaves out the cost of forming the defect. A charged cell has no correction for its images. No antisites were sought. DD-PBE0 is a dielectric-dependent hybrid, whose share of exact exchange, 0.22, is one over r²SCAN's electronic permittivity of the host. This sort missed its lab check, of migration barriers in oxides. The mean error of r²SCAN was 2.69 eV for 6 measured activation energies, none in HfO₂ (75% of their size, with all of ours too low). Differences between movers in one oxide were off by 2.33 eV, or 166% of their measured size. A measured one can include the cost of forming the defect, which a migration barrier doesn't."], "members": [{"member": "(100) twin boundary", "r²SCAN": 0.21, "HSE06": 0.22, "DD-PBE0": 0.22, "PBEsol": 0.2}, {"member": "(001) twin boundary", "r²SCAN": 1.12, "HSE06": 1.09, "DD-PBE0": 1.09, "PBEsol": 1.09}, {"member": "(110) twin boundary", "r²SCAN": 0.48, "HSE06": 0.5, "DD-PBE0": 0.5, "PBEsol": 0.43}, {"member": "(101) twin boundary", "r²SCAN": 0.57, "HSE06": 0.58, "DD-PBE0": 0.58, "PBEsol": 0.56}, {"member": "(011) twin boundary", "note": "For the O interstitial, at the boundary: the two grains differ in potential, which draws its charge to one side, and which a real boundary's space charge would partly screen.", "r²SCAN": 1.09, "HSE06": 1.1, "DD-PBE0": 1.09, "PBEsol": 1.02}, {"member": "(-101) twin boundary", "r²SCAN": 1.12, "HSE06": 1.12, "DD-PBE0": 1.11, "PBEsol": 1.09}, {"member": "(-111) twin boundary", "note": "For the O interstitial, at the boundary: the two grains differ in potential, which draws its charge to one side, and which a real boundary's space charge would partly screen. For the O interstitial, at the boundary: its highest hop along [101] moves 5 atoms at once, by 9.5 Å in all, in a cell only 11.9 Å wide, so its barrier may depend on that width.", "r²SCAN": 1.17, "HSE06": 1.19, "DD-PBE0": 1.18, "PBEsol": 1.09}, {"member": "(111) twin boundary", "note": "For the O interstitial, at the boundary: the two grains differ in potential, which draws its charge to one side, and which a real boundary's space charge would partly screen.", "r²SCAN": 1.74, "HSE06": 1.8, "DD-PBE0": 1.78, "PBEsol": 1.69}, {"member": "(120) twin boundary", "r²SCAN": 0.29, "HSE06": 0.32, "DD-PBE0": 0.32, "PBEsol": 0.33}, {"member": "(210) twin boundary", "note": "For the O interstitial, at the boundary: the two grains differ in potential, which draws its charge to one side, and which a real boundary's space charge would partly screen.", "r²SCAN": 1.11, "HSE06": 1.13, "DD-PBE0": 1.12, "PBEsol": 1.18}], "agreement": {"margin": 0.05, "all methods": {"on_each_member's_sign": {"agree": 10, "disagree": 0}, "on_each_pair's_order": {"agree": 36, "disagree": 1, "too_close_to_tell": 8}}, "HSE06 against r²SCAN": {"on_each_member's_sign": {"agree": 10, "disagree": 0}, "on_each_pair's_order": {"agree": 37, "disagree": 0, "too_close_to_tell": 8}, "mean_difference": 0.015, "mean_absolute_difference_as_percent_of_the_mean_size": 2.4, "mean_absolute_difference_in_changes_between_members_as_percent_of_their_mean_size": 4.5}, "DD-PBE0 against r²SCAN": {"on_each_member's_sign": {"agree": 10, "disagree": 0}, "on_each_pair's_order": {"agree": 37, "disagree": 0, "too_close_to_tell": 8}, "mean_difference": 0.009, "mean_absolute_difference_as_percent_of_the_mean_size": 1.9, "mean_absolute_difference_in_changes_between_members_as_percent_of_their_mean_size": 4.1}, "PBEsol against r²SCAN": {"on_each_member's_sign": {"agree": 10, "disagree": 0}, "on_each_pair's_order": {"agree": 36, "disagree": 1, "too_close_to_tell": 8}, "mean_difference": -0.022, "mean_absolute_difference_as_percent_of_the_mean_size": 4.9, "mean_absolute_difference_in_changes_between_members_as_percent_of_their_mean_size": 9.8}}}, {"quantity": "migration barrier in the easiest direction less the perfect crystal's, in eV", "methods_and_checks": ["r²SCAN forms and saddles in the DFT code, from a learned potential's search, with the other methods as single points on those structures, scaled to their own lattices. They're at 0 K, with one defect in a small periodic cell. Each migration barrier counts from the lowest state in its own cell, so a boundary that binds the mover can have a higher one than the crystal and still carry more. A migration barrier leaves out the cost of forming the defect. A charged cell has no correction for its images. No antisites were sought. DD-PBE0 is a dielectric-dependent hybrid, whose share of exact exchange, 0.22, is one over r²SCAN's electronic permittivity of the host. This sort missed its lab check, of migration barriers in oxides. The mean error of r²SCAN was 2.69 eV for 6 measured activation energies, none in HfO₂ (75% of their size, with all of ours too low). Differences between movers in one oxide were off by 2.33 eV, or 166% of their measured size. A measured one can include the cost of forming the defect, which a migration barrier doesn't."], "members": [{"member": "(100) twin boundary", "r²SCAN": -0.02, "HSE06": -0.02, "DD-PBE0": -0.02, "PBEsol": -0.02}, {"member": "(001) twin boundary", "r²SCAN": 0.9, "HSE06": 0.85, "DD-PBE0": 0.85, "PBEsol": 0.87}, {"member": "(110) twin boundary", "r²SCAN": 0.26, "HSE06": 0.26, "DD-PBE0": 0.26, "PBEsol": 0.21}, {"member": "(101) twin boundary", "r²SCAN": 0.34, "HSE06": 0.34, "DD-PBE0": 0.34, "PBEsol": 0.34}, {"member": "(011) twin boundary", "note": "For the O interstitial, at the boundary: the two grains differ in potential, which draws its charge to one side, and which a real boundary's space charge would partly screen.", "r²SCAN": 0.86, "HSE06": 0.86, "DD-PBE0": 0.86, "PBEsol": 0.8}, {"member": "(-101) twin boundary", "r²SCAN": 0.9, "HSE06": 0.88, "DD-PBE0": 0.88, "PBEsol": 0.87}, {"member": "(-111) twin boundary", "note": "For the O interstitial, at the boundary: the two grains differ in potential, which draws its charge to one side, and which a real boundary's space charge would partly screen. For the O interstitial, at the boundary: its highest hop along [101] moves 5 atoms at once, by 9.5 Å in all, in a cell only 11.9 Å wide, so its barrier may depend on that width.", "r²SCAN": 0.94, "HSE06": 0.95, "DD-PBE0": 0.94, "PBEsol": 0.87}, {"member": "(111) twin boundary", "note": "For the O interstitial, at the boundary: the two grains differ in potential, which draws its charge to one side, and which a real boundary's space charge would partly screen.", "r²SCAN": 1.51, "HSE06": 1.56, "DD-PBE0": 1.54, "PBEsol": 1.47}, {"member": "(120) twin boundary", "r²SCAN": 0.07, "HSE06": 0.08, "DD-PBE0": 0.08, "PBEsol": 0.11}, {"member": "(210) twin boundary", "note": "For the O interstitial, at the boundary: the two grains differ in potential, which draws its charge to one side, and which a real boundary's space charge would partly screen.", "r²SCAN": 0.89, "HSE06": 0.89, "DD-PBE0": 0.88, "PBEsol": 0.96}], "agreement": {"margin": 0.05, "all methods": {"on_each_member's_sign": {"agree": 9, "disagree": 0, "too_close_to_tell": 1}, "on_each_pair's_order": {"agree": 36, "disagree": 1, "too_close_to_tell": 8}}, "HSE06 against r²SCAN": {"on_each_member's_sign": {"agree": 9, "disagree": 0, "too_close_to_tell": 1}, "on_each_pair's_order": {"agree": 36, "disagree": 0, "too_close_to_tell": 9}, "mean_difference": 0.0, "mean_absolute_difference_as_percent_of_the_mean_size": 2.1, "mean_absolute_difference_in_changes_between_members_as_percent_of_their_mean_size": 4.7}, "DD-PBE0 against r²SCAN": {"on_each_member's_sign": {"agree": 9, "disagree": 0, "too_close_to_tell": 1}, "on_each_pair's_order": {"agree": 36, "disagree": 0, "too_close_to_tell": 9}, "mean_difference": -0.004, "mean_absolute_difference_as_percent_of_the_mean_size": 1.8, "mean_absolute_difference_in_changes_between_members_as_percent_of_their_mean_size": 4.0}, "PBEsol against r²SCAN": {"on_each_member's_sign": {"agree": 9, "disagree": 0, "too_close_to_tell": 1}, "on_each_pair's_order": {"agree": 36, "disagree": 0, "too_close_to_tell": 9}, "mean_difference": -0.017, "mean_absolute_difference_as_percent_of_the_mean_size": 5.8, "mean_absolute_difference_in_changes_between_members_as_percent_of_their_mean_size": 9.4}}}]}